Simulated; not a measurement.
{"formula": "Fr2In4O7", "space_group": "P-31m", "property": "orbital make-up of the electronic states", "method": {"name": "r²SCAN, with Löwdin's projections of the states", "program": "our DFT code", "known_error": "In our tests on 61 crystals, our DFT code and VASP agreed within 0.05 eV on a centre and 1 point on a share nine times in ten, but another choice of orbitals often changes a share by 10 to 60% of itself, and typically moves a centre by 0.1 eV, or by 0.3 for an early metal's d and 0.7 for a metal's p."}, "notes": ["Our DFT code projects the states on free atoms' orbitals, made orthogonal by Löwdin's method, and our own script averages over energy, so counts and shares are approximate.", "A shell's centre is the mean energy of the middle 80% of its filled states, over all its element's atoms, and its marks are the means around their 10% and 90% points. Its count includes its share of the bonds, so a formally empty shell has one too.", "What a shell has below the lowest energy that is counted, as in the 2s bands of N, O and F, is left out, so its count can be short.", "Energies are from the valence-band top, and states are counted down to −12 eV, or −17 for In 5s. A shell may have gaps between its marks, so its centre is a mean and needn't be a level. Weight in a distant band can pull a mark far out, and the centre too.", "The shares of the highest filled and the lowest empty state are means over any states that are degenerate with them. Those within 0.3 eV can differ, since a flatter band nearby can outweigh that state.", "These states are calculated without spin–orbit coupling, which would split In 5p.", "The remaining notes are on the crystal's structure and ground state.", "Nearly all the compounds of Fr from which the hull is built are copies of like elements' compounds, so a missing competing phase is likelier than usual.", "The gap of an oxide of Zn, Cd, In or tetravalent Sn in r²SCAN is often half the real one."], "caution": "Some of these results are doubtful; see the notes after them.", "values": {"filled_shells": {"In 5s": {"electrons_per_atom": 0.6, "centre_eV": -4.2, "lower_mark_eV": -5.3, "upper_mark_eV": -2.7}, "In 5p": {"electrons_per_atom": 0.8, "centre_eV": -2.46, "lower_mark_eV": -5.2, "upper_mark_eV": -1.1}, "O 2p": {"electrons_per_atom": 5.0, "centre_eV": -1.4, "lower_mark_eV": -3.9, "upper_mark_eV": -0.2}}, "shares_within_0.3_eV_of_the_valence_band_top_percent": {"O 2p": 94, "the rest": 6}, "shares_within_0.3_eV_of_the_conduction_band_bottom_percent": {"In 5s": 37, "O 2p": 17, "In 5p": 2, "the rest": 45}, "shares_of_the_highest_filled_state_percent": {"O 2p": 93, "the rest": 7}, "shares_of_the_lowest_empty_state_percent": {"In 5s": 39, "O 2p": 11, "the rest": 50}}, "structure": {"cell": {"a": 5.785, "c": 7.503}, "sites": [["Fr", "2c", "1/3", "2/3", 0], ["In", "2d", "1/3", "2/3", 0.5], ["In", "2e", 0, 0, 0.2774], ["O", "1a", 0, 0, 0], ["O", "6k", 0.3504, 0, 0.3445]], "relaxed_in": "r²SCAN", "starting_structure": "a guess, made by putting other elements into another crystal's structure, with its cell estimated from like compounds, by learned potentials and a fit to DFT's volumes"}, "ground_state": {"method": "r²SCAN", "program": "our DFT code", "energy_above_hull_meV_per_atom": 48, "magnetic_order": "none"}, "notes_on_the_results": {"notes": ["The rest of the states lies in shells that aren't named, such as most elements' outer s, or in no orbital, as between the atoms. At the conduction-band bottom it is so large that the named shells are a poor description. Most metals' empty p shells aren't projected on, so their neighbours' counts and shares take in part of that weight."]}, "run_times": {"this_property": ["Our DFT code, r²SCAN single point with density of states (13 atoms, 100 k-points, 968-point k-mesh for the density of states): 16 s on 16 vCPUs (Intel Xeon)."]}}